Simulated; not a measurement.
{"formula": "KSr3RhO6", "space_group": "R-3c", "property": "effective masses", "method": {"name": "r²SCAN without spin–orbit coupling or phonons, as the bare bands' conductivity masses, averaged over each edge's carriers at 300 K", "program": "The DFT code and BoltzTraP2 26.3.1"}, "notes": ["A carrier's mass is the harmonic mean over directions.", "The distance to the next band is the least at one k-point, among the states within 0.1 eV of the edge.", "The masses are averaged over magnetic domains.", "The moments are held in their order, which a real crystal may have lost at 300 K. Another order, even of nearly the same energy, can halve or double a heavy mass.", "The remaining notes are on the crystal's structure and ground state.", "r²SCAN can choose the wrong magnetic order, or give one to a crystal that really has none."], "caution": "Some of these results are doubtful; see the notes after them.", "structure": {"cell": {"a": 9.555, "c": 12.321}, "sites": [["K", "6a", 0, 0, 0.25], ["Sr", "18e", 0.3646, 0, 0.25], ["Rh", "6b", 0, 0, 0], ["O", "36f", 0.0264, 0.1846, 0.409]], "relaxed_in": "r²SCAN", "starting_structure": "a guess, made by putting other elements into another crystal's structure, and relaxing or resizing it with learned potentials"}, "values": {"electron_mass_mₑ": 9.4, "electron_masses_by_direction_mₑ": {"in the ab plane": 7.5, "along c": 18}, "electron_density_of_states_mass_mₑ": 11, "effective_density_of_conduction_states_at_300_K_per_cm3": 9.7e+20, "distance_to_the_next_conduction_band_of_its_spin_eV": 0.0, "hole_mass_mₑ": 5.1, "hole_masses_by_direction_mₑ": {"in the ab plane": 4.3, "along c": 8.1}, "hole_density_of_states_mass_mₑ": 7.7, "effective_density_of_valence_states_at_300_K_per_cm3": 5.4e+20, "distance_to_the_next_valence_band_of_its_spin_eV": 0.0}, "ground_state": {"method": "r²SCAN", "program": "dft", "energy_above_hull_meV_per_atom": 0, "magnetic_order": "antiferromagnetic"}, "notes_on_the_results": {"notes": ["Two bands of one spin meet at the conduction bottom, to within 5 meV.", "The gap of these bands, 0.20 eV, is well under HSE06's, 1.46, but HSE06 can overstate the gaps of such compounds, so either may be the nearer.", "The real crystal may be a metal, without these band edges.", "The magnetic cell is twice as large as the crystal's primitive cell. That folds the bands, so the next band can be the same one, brought from another wavevector.", "The remaining notes are on the crystal's structure and ground state.", "In its magnetic order, a distortion shifts atoms by up to 0.07 Å, which is averaged out in the structure that is given.", "Without a U, the gap in r²SCAN of a compound with moments on an open d shell can be several times too narrow.", "The ground state leaves out spin–orbit coupling, which is strong on Rh, and can change or remove the moments, and with them the order and any gap."], "on_the_method": {"known_error": "We have no test on magnets or on bands as narrow as its electrons' and holes', whose masses depend strongly on the functional, and whose real carriers often hop as small polarons."}}, "run_times": {"this_property": ["r²SCAN single point with band energies, 8 runs (44 atoms, 200 k-points, spin-polarised): from 2.3 min (bands at 2 k-points) to 11 min (bands at 226 k-points) on 16 vCPUs (Intel Xeon), summing to 60 min.", "BoltzTraP2, band interpolation and Boltzmann transport (44 atoms, 16 bands, 469 irreducible k-points): 6 s on 4 vCPUs (AMD EPYC).", "Together these used 16 vCPU-hours."]}}